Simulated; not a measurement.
{"formula": "HfTa2Ga4", "space_group": "I4/mmm", "property": "plasma frequency and Fermi velocity", "method": {"name": "r²SCAN", "program": "The DFT code and BoltzTraP2 26.3.1", "known_error": "In our tests on 28 metals, its plasma frequencies missed the measured ones by 13% in the median and were mostly too high, most of all in the magnets Fe and FeSn, at 1.7 and 2.6 times the measured."}, "notes": ["BoltzTraP2 interpolated the bands from 2844 irreducible k-points. The sums over the Fermi surface are at 300 K, without spin–orbit coupling. The plasma frequency is Drude's, unscreened. All electrons are taken to have one mean free path λ, which isn't calculated. Correlations that make electrons heavier are left out."], "structure": {"cell": {"a": 6.541, "c": 5.489}, "sites": [["Hf", "2a", 0, 0, 0], ["Ta", "4d", 0, 0.5, 0.25], ["Ga", "8h", 0.304, 0.304, 0]], "relaxed_in": "r²SCAN", "starting_structure": "a guess, made by putting other elements into another crystal's structure, and relaxing or resizing it with learned potentials"}, "values": {"plasma_frequency_eV": 2.8, "rms_fermi_velocity_1e5_m_per_s": 4.89, "resistivity_times_mean_free_path_1e-16_ohm_m2": 32.4, "lowest_plasma_frequency_eV": 2.64, "highest_plasma_frequency_eV": 2.88, "resistivity_times_mean_free_path_along_best_axis_1e-16_ohm_m2": 30.0, "resistivity_times_mean_free_path_along_worst_axis_1e-16_ohm_m2": 38.5}, "ground_state": {"method": "r²SCAN", "program": "dft", "energy_above_hull_meV_per_atom": 45, "magnetic_order": "none"}, "notes_on_the_results": {"notes": ["The plasma frequency is 2.88 eV in the ab plane and 2.64 along c, with a root mean square of 2.80. On their own k-mesh, these sums have 0.21 states per eV and atom at the Fermi level.", "The resistivity times λ is 30.0 × 10⁻¹⁶ Ω m² in the ab plane and 38.5 along c, with a harmonic mean of 32.4."]}, "run_times": {"this_property": ["r²SCAN single point with band energies, 2 runs (7 atoms, 360 k-points): 13 s (bands at 75 k-points) and 14 s (bands at 163 k-points) on 4 vCPUs.", "r²SCAN single point with band energies, 8 runs (7 atoms, 360 k-points): from 8 s (bands at 320 k-points) to 18 s (bands at 1,422 k-points) on 16 vCPUs (AMD EPYC), summing to 91 s.", "BoltzTraP2, band interpolation and Boltzmann transport, 5 runs (7 atoms, 5 bands): from 6 s (163 irreducible k-points) to 87 s (2,844 irreducible k-points) on 4 vCPUs (AMD EPYC), summing to 2.1 min.", "Together these used 34 vCPU-minutes."]}}